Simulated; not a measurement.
{"title": "Re dissolved in TiSi₂", "series": ["Guests in TiSi₂, between the sites", "Guests in TiSi₂, on the Si site", "Guests in TiSi₂, on the Ti site", "Re in silicides, between the sites", "Re in silicides, on a metal's site", "Re in silicides, on a non-metal's site"], "method": "Plane-wave PAW DFT in our DFT code, in a neutral periodic cell of the ideal crystal, of fixed size, at 0 K, with no zero-point energy or spin–orbit coupling. The learned potential PET-OMat-S 1.0 proposed starting structures, and gives none of the values. r²SCAN relaxed them with quicker settings: a 2×2×2 k-mesh, a smearing of 0.2 eV, coarser grids, larger cores for a host's late metals, and plane waves that fade out around 390 eV. r²SCAN's energies are single points at those structures, on a 6×6×5 mesh (interpolated from a coarser one) with that cutoff at 450 eV and a search for lower electronic and magnetic states, and are extrapolated from a smearing of 0.1 eV to none. PBEsol, RPBE and optB86b-vdW gave single points on the coarse mesh, with spin only where r²SCAN has moments and with those structures stretched to each one's own lattice, and take r²SCAN's correction for the mesh.", "definitions": "A solution energy is that of putting one guest atom in the crystal, and is positive where that costs energy. The guest comes from hexagonal close-packed Re. A removed host atom goes to a reservoir at either of two limits. Each is where the host meets that pure element (hexagonal close-packed Ti; diamond-cubic Si) or, if that comes first, where the other element's vacancies cost nothing. Each method has its own limits, which are named as in r²SCAN. These are outer bounds, which ignore antisites, the host's other compounds and any that the guest would form. A relaxation volume is by how much the defect would swell the crystal at a fixed shape (which the bulk modulus also assumes), from the cell's pressure. The strain energy is roughly what that swelling would take off the solution energy, and hasn't been taken off. A route's highest saddle includes the making of any vacancy, and so is its activation energy in equilibrium, along its easiest direction. Routes and sites that aren't listed aren't compared, and may be lower.", "known_errors": "These solution energies haven't been checked against measurements. Interstitials' barriers in compounds haven't been checked against measurements. In tests, a final mesh 1.6 times as dense moved 9 solution energies by 0.03 eV on average (0.9% of their size, and 0.06 eV at most). Cells of twice the size moved 15 solution energies by 0.05 eV on average (1.4% of their size, and 0.19 eV at most). VASP in our DFT code's place moved 9 solution energies by 0.01 eV on average (0.3% of their size, and 0.03 eV at most).", "host": {"name": "TiSi₂", "structure": "the C54 phase", "space_group": "Fddd (70)", "r²SCAN lattice constants, Å": [4.779, 8.227, 8.523], "r²SCAN bulk modulus, GPa": 151, "supercell": "96 sites, at least 11.85 Å from their images", "formation energy, eV per atom": {"r²SCAN": -0.53, "PBEsol": -0.67, "RPBE": -0.52, "optB86b-vdW": -0.55}, "r²SCAN mean Bader charges, e": {"Ti": 1.25, "Si": -0.62}, "r²SCAN chemical potentials, in eV from the pure elements'": {"Ti-rich": {"Ti": 0.0, "Si": -0.79}, "Si-rich": {"Ti": -1.59, "Si": 0.0}}}, "sites": {"on the Ti site": {"solution energy, eV": {"against pure Ti": {"r²SCAN": 0.42, "PBEsol": 0.46, "RPBE": 0.48, "optB86b-vdW": 0.55}, "Ti-rich": {"r²SCAN": 0.42, "PBEsol": 0.46, "RPBE": 0.48, "optB86b-vdW": 0.55}, "Si-rich": {"r²SCAN": -1.16, "PBEsol": -1.55, "RPBE": -1.07, "optB86b-vdW": -1.11}}, "agreement": "r²SCAN, PBEsol, RPBE and optB86b-vdW put its value against pure Ti from 0.42 to 0.55 eV, a spread of 31% of r²SCAN's value.", "in r²SCAN": {"guest's nearest atoms' distances, Å": {"Si": [2.54, 2.54, 2.54, 2.54, 2.76, 2.76, 2.76, 2.76, 2.76, 2.76], "Ti": [3.2, 3.2, 3.2, 3.2]}, "guest's Bader charge, e": -0.6, "guest's Bader volume, Å³": 18.3, "guest's moment, μB": 0.0, "relaxation volume, Å³": -5.6, "those distances in the perfect crystal, Å": {"Si": [2.55, 2.55, 2.55, 2.55, 2.74, 2.74, 2.74, 2.74, 2.78, 2.78], "Ti": [3.19, 3.19, 3.19, 3.19]}, "guest's distance from the site, Å": 0.0, "largest move of a host atom, Å": 0.04, "strain energy of the fixed cell, eV": 0.01, "atoms around the guest (x y z from it, Å)": "Si -1.20 -0.76 -2.11; Si 1.20 0.76 -2.11; Si -1.20 0.76 2.11; Si 1.20 -0.76 2.11; Si 2.40 1.35 0.02; Si -2.40 1.35 -0.02; Si 2.40 -1.35 -0.02; Si -2.40 -1.35 0.02; Si 0.00 2.76 0.00; Si 0.00 -2.76 0.00; Ti -1.19 2.06 -2.13; Ti 1.19 2.06 2.13; Ti 1.19 -2.06 -2.13; Ti -1.19 -2.06 2.13"}}, "on the Si site": {"solution energy, eV": {"against pure Si": {"r²SCAN": 1.61, "PBEsol": 1.91, "RPBE": 1.62, "optB86b-vdW": 1.68}, "Ti-rich": {"r²SCAN": 0.82, "PBEsol": 0.91, "RPBE": 0.84, "optB86b-vdW": 0.86}, "Si-rich": {"r²SCAN": 1.61, "PBEsol": 1.91, "RPBE": 1.62, "optB86b-vdW": 1.68}}, "agreement": "r²SCAN, PBEsol, RPBE and optB86b-vdW put its value against pure Si from 1.61 to 1.91 eV, a spread of 19% of r²SCAN's value.", "in r²SCAN": {"guest's nearest atoms' distances, Å": {"Ti": [2.56, 2.56, 2.58, 2.85, 2.85], "Si": [2.57, 2.57, 2.65, 2.65, 2.78, 2.99, 2.99]}, "guest's Bader charge, e": -0.88, "guest's Bader volume, Å³": 18.9, "guest's moment, μB": 0.0, "relaxation volume, Å³": 4.0, "those distances in the perfect crystal, Å": {"Si": [2.52, 2.52, 2.67, 2.79, 2.79, 3.19, 3.19, 3.19, 3.19], "Ti": [2.55, 2.55, 2.74, 2.74, 2.78]}, "guest's distance from the site, Å": 0.26, "largest move of a host atom, Å": 0.15, "strain energy of the fixed cell, eV": 0.01, "atoms around the guest (x y z from it, Å)": "Ti -1.22 -0.44 -2.20; Ti 1.22 -0.44 2.20; Si 1.13 0.90 -2.13; Si -1.13 0.90 2.13; Ti 0.00 -2.58 0.00; Si -2.38 -1.17 -0.02; Si 2.38 -1.17 0.02; Si 0.00 2.78 0.00; Ti -2.38 1.57 0.00; Ti 2.38 1.57 0.00; Si 1.17 -1.76 -2.12; Si -1.17 -1.76 2.12; Si -1.19 2.31 -2.14; Si 1.19 2.31 2.14"}}, "added, as an interstitial": {"solution energy, eV": {"r²SCAN": 2.75, "PBEsol": 3.1, "RPBE": 2.86, "optB86b-vdW": 2.9}, "agreement": "r²SCAN, PBEsol, RPBE and optB86b-vdW put it from 2.75 to 3.10 eV, a spread of 13% of r²SCAN's value.", "in r²SCAN": {"form": "The guest is on a site of Ti, 0.28 Å from its centre. Empty or shared sites: Si (2.8 Å from the guest), Si (3.0 Å from the guest). An atom of Ti (2.5 Å from the guest) lies off the sites, 2.4 Å from an atom of Si. An atom of Si (3.1 Å from the guest) lies off the sites, 2.25 Å from an atom of Si. An atom of Si (4.0 Å from the guest) lies off the sites, 2.27 Å from an atom of Si.", "guest's nearest atoms' distances, Å": {"Si": [2.45, 2.51, 2.53, 2.64, 2.64, 2.65, 2.83, 2.89, 3.06], "Ti": [2.53, 2.98]}, "guest's Bader charge, e": -0.76, "guest's Bader volume, Å³": 18.7, "guest's moment, μB": 0.0, "relaxation volume, Å³": 19.5, "atoms around the guest (x y z from it, Å)": "Si -1.05 -0.90 2.03; Si 1.40 0.60 2.00; Si -1.22 0.81 -2.07; Ti 1.90 -1.14 -1.22; Si -2.34 1.23 -0.01; Si 0.18 2.63 -0.10; Si -2.22 -1.44 -0.13; Si 2.56 1.20 -0.10; Si 0.17 -2.88 -0.13; Ti -1.02 1.93 2.03; Si 0.50 -0.35 -3.00; Ti 1.36 1.93 -2.25; Ti 1.40 -2.18 1.98; Ti -1.02 -2.21 -2.28", "strain energy of the fixed cell, eV": 0.13}}}, "compared": {"Ti-rich": {"lowest of these sites": {"r²SCAN": "Ti site", "PBEsol": "Ti site", "RPBE": "Ti site", "optB86b-vdW": "Ti site"}, "each route's highest saddle over the guest on its lowest site, eV": {"as an interstitial": {"r²SCAN": 3.33, "PBEsol": 3.69, "RPBE": 3.22, "optB86b-vdW": 3.26}}}, "Si-rich": {"lowest of these sites": {"r²SCAN": "Ti site", "PBEsol": "Ti site", "RPBE": "Ti site", "optB86b-vdW": "Ti site"}, "each route's highest saddle over the guest on its lowest site, eV": {"as an interstitial": {"r²SCAN": 4.91, "PBEsol": 5.7, "RPBE": 4.76, "optB86b-vdW": 4.91}}}}, "run_times": ["r²SCAN relaxation of the perfect supercell, in our DFT code (96 atoms): 31 s on 16 vCPUs (AMD EPYC).", "r²SCAN single points at the full cutoff, on the fine mesh with a search for lower electronic states, and on the coarse mesh, in our DFT code, 8 runs (96 to 97 atoms): 315 to 810 s each on 16 vCPUs (AMD EPYC, Intel Xeon).", "single points in PBEsol, RPBE, optB86b-vdW, in our DFT code, 4 runs (96 to 97 atoms): 58 to 653 s each on 8 vCPUs (AMD EPYC, AMD EPYC 9755, Intel Xeon).", "relaxations of a reference crystal or molecule in each functional, in our DFT code, 8 runs (2 to 8 atoms): 6 to 98 s each on 8 vCPUs (AMD EPYC).", "a search for single sites' forms with the learned potential PET-OMat-S 1.0, which only proposes structures, 2 runs (96 atoms): 34 to 44 s each on 4 vCPUs (Intel Xeon).", "r²SCAN relaxations of one site, in our DFT code, 2 runs (96 atoms): 92 to 113 s each on 8 vCPUs (AMD EPYC, Intel Xeon).", "a search for forms and paths with the learned potential PET-OMat-S 1.0, which only proposes structures, 2 runs (97 atoms): 968 to 1,703 s each on 8 vCPUs (AMD EPYC).", "a stretch of the search for the lowest path, which is many r²SCAN relaxations and elastic bands, in our DFT code, 5 runs (97 atoms): 721 to 3,969 s each on 16 vCPUs (Intel Xeon)."]}